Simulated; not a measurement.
{"formula": "Rb3Ru2O6", "space_group": "R3", "property": "effective masses", "method": {"name": "r²SCAN without spin–orbit coupling or phonons, as the bare bands' conductivity masses, averaged over each edge's carriers at 300 K", "program": "The DFT code and BoltzTraP2 26.3.1"}, "notes": ["A carrier's mass is the harmonic mean over directions.", "The distance to the next band is the least at one k-point, among the states within 0.1 eV of the edge.", "The moments are held in their order, which a real crystal may have lost at 300 K. Another order, even of nearly the same energy, can halve or double a heavy mass.", "Values are capped at 50 mₑ. A heavier mass is only rough, and the interpolation's noise can make it far too light.", "The remaining notes are on the crystal's structure and ground state.", "r²SCAN can choose the wrong magnetic order, or give one to a crystal that really has none."], "caution": "Some of these results are doubtful; see the notes after them.", "values": {"electron_mass_mₑ": "over 50", "electron_masses_by_direction_mₑ": {"in the ab plane": "over 50", "along c": 23}, "electron_density_of_states_mass_mₑ": 24, "effective_density_of_conduction_states_at_300_K_per_cm3": 2.9e+21, "distance_to_the_next_conduction_band_of_its_spin_eV": 0.0, "hole_mass_mₑ": 17, "hole_masses_by_direction_mₑ": {"in the ab plane": "over 50", "along c": 6.7}, "hole_density_of_states_mass_mₑ": 15, "effective_density_of_valence_states_at_300_K_per_cm3": 1.4e+21, "distance_to_the_next_valence_band_of_its_spin_eV": 0.0}, "structure": {"cell": {"a": 11.309, "c": 10.368}, "sites": [["Rb", "9b", 0.0247, 0.3964, 0], ["Rb", "9b", 0.0647, 0.7039, 0.6761], ["Ru", "3a", 0, 0, 0.1721], ["Ru", "3a", 0, 0, 0.4106], ["Ru", "3a", 0, 0, 0.6715], ["Ru", "3a", 0, 0, 0.9095], ["O", "9b", 0.021, 0.1381, 0.0416], ["O", "9b", 0.0321, 0.1404, 0.5408], ["O", "9b", 0.1481, 0.1246, 0.2853], ["O", "9b", 0.1521, 0.1136, 0.7957]], "relaxed_in": "r²SCAN", "starting_structure": "a guess, made by putting other elements into another crystal's structure, and relaxing or resizing it with learned potentials"}, "ground_state": {"method": "r²SCAN", "program": "dft", "energy_above_hull_meV_per_atom": 0, "magnetic_order": "antiferromagnetic"}, "notes_on_the_results": {"notes": ["Electrons: 210 mₑ in the ab plane and 23.2 along c, with a harmonic mean of 57. Their density-of-states mass, with all bands and valleys, is 24.0 mₑ. Two bands of one spin meet at the edge, to within 5 meV.", "Holes: 79 mₑ in the ab plane and 6.74 along c, with a harmonic mean of 17.3. Their density-of-states mass, with all bands and valleys, is 14.9 mₑ. At the edge's own wavevector, the next band of its spin lies 0.05 eV lower. Among the states within 0.1 eV of the edge, that vertical distance falls to zero.", "The gap of these bands, 0.69 eV, is well under HSE06's, 1.58, so their edges may be other states than the real ones, or have other shapes.", "The magnetic cell is twice as large as the crystal's primitive cell. That folds the bands, so the next band can be the same one, brought from another wavevector.", "The remaining notes are on the crystal's structure and ground state.", "Without a U, the gap in r²SCAN of a compound with moments on an open d shell can be several times too narrow.", "The ground state leaves out spin–orbit coupling, which is strong on Ru, and can change or remove the moments, and with them the order and any gap."], "on_the_method": {"known_error": "We have no test on magnets or on bands as narrow as its electrons' and holes', whose masses depend strongly on the functional, and whose real carriers often hop as small polarons."}}, "run_times": {"this_property": ["r²SCAN single point with band energies, 5 runs (44 atoms, 4×4×4 k-mesh, spin-polarised): from 97 s (bands at 14 k-points) to 25 min (bands at 320 k-points) on 16 vCPUs (Intel Xeon), summing to 55 min.", "BoltzTraP2, band interpolation and Boltzmann transport (44 atoms, 26 bands, 101 irreducible k-points): 4 s on 4 vCPUs (AMD EPYC).", "Together these used 15 vCPU-hours."]}}